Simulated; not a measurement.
{"series": "Defects on a site of O in bixbyite Y2O3, at the charge +2", "what_changes": "the guest", "about": "These values are gathered from the members' own records, and the series may have further members that aren't given here. A pair of members is compared in the methods that have both. The methods disagree on it if two put it in opposite orders, each by more than any stated margin, and it's otherwise too close to tell if one is within that margin. Signs are counted likewise. A percentage is null where the mean size is within the margin. Agreement between methods doesn't show that they're right.", "quantities": [{"quantity": "the relaxation volume with the Fermi level tied to the conduction band's edge, in Å³", "methods_and_checks": ["Plane-wave PAW DFT, from supercells' stresses, with each method on its own lattice. Against measurements, and as a share of their mean size, HSE06 missed the volumes of 12 dopants in Si, Ge, GaAs and diamond by 20% on average, the pressure shifts of 16 levels in Si, Ge, GaAs and InP by 19%, and the traceless dipoles of 6 defects in Si and diamond by 26%, with every clear sign right. Most of those levels' shifts are largely the band's own. No other host was checked, and so no oxide or nitride."], "members": [{"member": "N on a site of O", "HSE06": 14.8, "DD-r²SCAN": 14.4, "r²SCAN": 14.0}, {"member": "a vacancy of O", "HSE06": 12.6, "DD-r²SCAN": 12.5, "r²SCAN": 12.0}], "agreement": {"margin": 0.7, "all methods": {"on_each_member's_sign": {"agree": 2, "disagree": 0}, "on_each_pair's_order": {"agree": 1, "disagree": 0}}, "DD-r²SCAN against HSE06": {"on_each_member's_sign": {"agree": 2, "disagree": 0}, "on_each_pair's_order": {"agree": 1, "disagree": 0}, "mean_difference": -0.25, "mean_absolute_difference_as_percent_of_the_mean_size": 1.8, "mean_absolute_difference_in_changes_between_members_as_percent_of_their_mean_size": 13.6}, "r²SCAN against HSE06": {"on_each_member's_sign": {"agree": 2, "disagree": 0}, "on_each_pair's_order": {"agree": 1, "disagree": 0}, "mean_difference": -0.7, "mean_absolute_difference_as_percent_of_the_mean_size": 5.1, "mean_absolute_difference_in_changes_between_members_as_percent_of_their_mean_size": 9.1}}}]}